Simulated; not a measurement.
{"material": "P4₂/mnm ZnF₂(100) on I-42d CuBS₂(103)", "family": "junctions of semiconductors and insulators", "design": {"substrate": "CuBS2", "film": "ZnF2", "fit": 1}, "method": "One abrupt interface between two stoichiometric slabs in vacuum, at 0 K, with the film strained to the substrate. Indices are on the axes of each space group's standard setting. Each crystal was relaxed beforehand in r²SCAN+rVV10 in VASP. The learned potential PET-MAD ranked its faces and endings, and with D3 chose the arrangement, and but for magnetic metals and some other magnets set the film's thinning and inner displacements and each slab's far face, which DFT holds as they are. r²SCAN+rVV10 in our DFT code (PAW, 480 eV, dipole correction) relaxed up to 6 Å on each side of the interface, and the same atoms of each slab alone, for up to three pairs of endings. The values are those of the pair with the highest work of separation less the cost of its two cuts, which is the potential's less what the bare slabs gain in DFT. Band edges are those of the unstrained bulk crystals in HSE06, plus any spin–orbit shift from r²SCAN in VASP, lined up by the atoms' potentials in each slab's middle, and followed to the interface along any field there.", "check_against_measurements": {"summary": "The valence offsets were compared with published measurements on 103 pairs, whatever face was measured, and the conduction offsets on 40, many of them derived from measured gaps. They were 0.91 and 0.93 eV off (root mean square). Half of the valence offsets were within 0.38 eV, but 19 missed by over 1 eV, and the worst by 3.9 eV. Sorted afterwards, those with a face that is said to be made neutral by a partly filled plane, or with a warning of a field, did no better than predicting no change, and those with a gap of over 6 eV were about 1.2 eV off. The work and the dipole are unchecked. About a fifth of the library was added after this comparison: most of its magnets, ordered alloys and semimetals, every crystal of over 24 atoms, and those with Pr, Nd or a noble gas.", "properties": {"valence offset": {"bar": "missed, with a mean error in a change of 0.92 eV, against a bar of 0.35 and 1.76 for predicting no change", "least_change_taken_as_resolved": "0.95 eV"}, "conduction offset": {"bar": "missed, with a mean error in a change of 0.70 eV, against a bar of 0.35 and 1.42 for predicting no change", "least_change_taken_as_resolved": "0.95 eV"}}}, "known_limit": "Our DFT code often warns that a k-mesh, which is shifted off Γ, lacks the crystal's symmetry. For 107 bulk crystals with that warning, the HSE06 gaps were within 0.1 eV of VASP's. Its effect on the slabs is untested.", "warnings": ["Nothing tests how far the two crystals would react in time, or whether this interface could be grown. Other faces, endings or oxygen contents can give very different values."], "caution": "Some of these results are doubtful; see the notes after them.", "substrate": {"formula": "CuBS2", "space_group": "I-42d", "lattice_lengths_A": [4.974, 4.974, 9.012], "face": "(103)", "cells_in_the_ending": 1, "outer_planes_before_relaxing": "S, B at 0.5 Å, S at 0.8 Å, B at 1.1 Å", "on_the_relaxed_bare_face": "each element's outermost atom lies at a depth of 0.0 Å for S, 1.0 Å for B and 1.7 Å for Cu", "hse06_gap_eV": 2.74, "r2scan_rvv10_gap_without_spin_orbit_coupling_eV": 1.91, "spin_orbit_coupling_included": true, "bare_ionisation_energy_eV": 6.87, "bare_electron_affinity_eV": 4.14}, "film": {"formula": "ZnF2", "space_group": "P4_2/mnm", "lattice_lengths_A": [4.683, 4.683, 3.132], "face": "(100)", "cells_in_the_ending": 1, "outer_planes_before_relaxing": "F, Zn at 0.9 Å, F at 1.8 Å, F at 2.3 Å", "on_the_relaxed_bare_face": "each element's outermost atom lies at a depth of 0.0 Å for F and 1.0 Å for Zn", "note": "The lattice lengths are the unstrained crystal's, and the bare levels the strained film's.", "hse06_gap_eV": 6.15, "r2scan_rvv10_gap_without_spin_orbit_coupling_eV": 4.2, "spin_orbit_coupling_included": true, "bare_ionisation_energy_eV": 10.67, "bare_electron_affinity_eV": 4.52}, "fit": "6 cells of ZnF₂(100) on 2 of CuBS₂(103), with [001] along [3-1-1], in 86.7 Å² and 256 atoms; the film is strained by +2.6% and −3.9% in the plane and +0.9% along its normal", "values": {"valence_offset_eV": -4.19, "conduction_offset_eV": -0.77, "work_of_separation_J_per_m2": 0.63, "shortest_distance_across_A": 1.43, "interface_dipole_eV": -0.39, "alignment": "staggered (type II), with the lower conduction edge in ZnF₂ and the higher valence edge in CuBS₂"}, "standard_errors": {}, "definitions": {"valence_offset_eV": "The film's valence edge less the substrate's.", "conduction_offset_eV": "The film's conduction edge less the substrate's.", "work_of_separation_J_per_m2": "The energy to part the interface into two relaxed slabs, with the film still strained.", "shortest_distance_across_A": "The shortest distance between an atom of the substrate and one of the film.", "interface_dipole_eV": "How far joining raises the film's levels against the substrate's, from where a common vacuum level puts them."}, "search": ["the learned potential PET-MAD, with D3's dispersion, relaxed 32 placings of 2 pairs of endings, and has a work of separation of 0.65 J/m² for this one", "CuBS₂ ends, before relaxing and in one cell of its face, in S, B at 0.5 Å, S at 0.8 Å, B at 1.1 Å", "ZnF₂ ends, before relaxing and in one cell of its face, in F, Zn at 0.9 Å, F at 1.8 Å, F at 2.3 Å"], "other_endings": ["in the same DFT with CuBS₂ ending in Cu, S at 0.3 Å, CuS at 0.7 Å, B at 1.3 Å, which ranks 0.13 J/m² behind: valence offset −3.75 eV, conduction offset −0.33 eV, dipole +0.85 eV and work of separation 0.50 J/m², with a bare ionisation energy of 6.07 eV for CuBS₂ and F–Cu nearest across (its joined cell's furthest atom, of F, moved 0.79 Å)"], "bonding": "shortest distance across 1.43 Å (F–B, the film's atom first); contacts within 1.17 times their covalent radii and 0.7 Å of both atoms' shortest: F–B 2.3 per nm² at 1.43 Å, Zn–S 3.5 per nm² at 2.24–2.44 Å", "structure": {"cell_A": [[2.487, 8.717, 0.0], [-9.949, 0.0, 0.0], [0.0, 0.0, 50.4]], "symbols": "Cu S Cu S B S B S Cu S Cu S B S B S Cu S Cu S B S B S Cu S Cu S B S B S Cu S Cu S B S B S Cu S Cu S B S B S Cu S Cu S B S B S Cu S Cu S B S B S Cu S Cu S B S B S Cu S Cu S B S B S Cu S Cu S B S B S Cu S Cu S B S B S Cu S Cu S B S B S Cu S Cu S B S B S F Zn F F Zn F F Zn F F Zn F F Zn F F Zn F F Zn F F Zn F F Zn F F Zn F F Zn F F Zn F F Zn F F Zn F F Zn F F Zn F F Zn F F Zn F F Zn F F Zn F F Zn F F Zn F F Zn F F Zn F F Zn F F Zn F F Zn F F Zn F F Zn F F Zn F F Zn F F Zn F F Zn F F Zn F F Zn F F Zn F F Zn F F Zn F F Zn F F Zn F F Zn F F Zn F F Zn F F Zn F F Zn F F Zn F F Zn F F Zn F", "substrate_atoms": 112, "positions_from_the_learned_potential_A": [[-2.36, 3.63, 6.91], [-0.74, 2.29, 6.67], [-2.09, 0.68, 7.43], [-3.82, 7.35, 7.05], [-4.6, 6.16, 8.11], [-3.99, 4.41, 8.05], [-5.02, 2.71, 8.38], [-3.74, 1.28, 8.84], [-2.61, 8.1, 8.87], [-5.93, 6.52, 9.38], [-2.47, 4.86, 9.67], [-1.24, 2.97, 9.9], [-2.5, 1.55, 10.32], [-3.98, 8.63, 10.64], [-4.98, 7.0, 11.0], [-3.73, 5.57, 11.43], [-4.97, 3.69, 11.63], [-3.47, 2.05, 11.94], [-4.97, 0.4, 12.26], [-6.22, 7.25, 12.45], [-2.49, 5.82, 12.91], [-1.51, 4.18, 13.23], [-2.49, 2.53, 13.55], [-1.24, 1.11, 14.01], [-4.97, 7.95, 14.19], [-3.47, 6.31, 14.51], [-4.97, 4.66, 14.84], [-3.73, 2.79, 15.02], [-4.97, 1.37, 15.48], [-6.48, 8.43, 15.8], [-2.49, 6.79, 16.12], [-6.22, 5.37, 16.58], [-2.49, 3.49, 16.76], [-0.98, 1.85, 17.09], [-2.49, 0.2, 17.41], [-3.73, 7.04, 17.59], [-4.97, 5.62, 18.05], [-3.99, 3.98, 18.37], [-4.98, 2.34, 18.69], [-3.75, 0.9, 19.12], [-2.52, 7.75, 19.35], [-5.92, 6.12, 19.66], [-2.48, 4.46, 19.97], [-1.25, 2.58, 20.12], [-2.51, 1.17, 20.56], [-3.96, 8.26, 20.99], [-4.93, 6.61, 21.29], [-3.69, 5.17, 21.72], [-5.03, 3.36, 21.93], [-3.45, 1.75, 22.14], [-4.93, 0.03, 22.68], [-6.19, 6.76, 22.75], [-2.44, 5.47, 23.18], [-1.42, 3.83, 23.69], [-2.1, 2.17, 23.38], [-1.47, 0.69, 24.14], [-7.34, 3.63, 6.91], [-5.71, 2.29, 6.67], [-7.06, 0.68, 7.43], [1.15, 7.35, 7.05], [0.38, 6.16, 8.11], [0.99, 4.41, 8.05], [-0.04, 2.71, 8.38], [-8.72, 1.28, 8.84], [-7.58, 8.1, 8.87], [-0.96, 6.52, 9.38], [-7.45, 4.86, 9.67], [-6.21, 2.97, 9.9], [-7.48, 1.55, 10.32], [0.99, 8.63, 10.64], [-0.0, 7.0, 11.0], [1.25, 5.57, 11.43], [0.0, 3.69, 11.63], [-8.44, 2.05, 11.94], [0.0, 0.4, 12.26], [-1.24, 7.25, 12.45], [-7.46, 5.82, 12.91], [-6.48, 4.18, 13.23], [-7.46, 2.53, 13.55], [-6.22, 1.11, 14.01], [-0.0, 7.95, 14.19], [1.51, 6.31, 14.51], [0.0, 4.66, 14.84], [-8.71, 2.79, 15.02], [-0.0, 1.37, 15.48], [-1.51, 8.43, 15.8], [-7.46, 6.79, 16.12], [-1.24, 5.37, 16.58], [-7.46, 3.49, 16.76], [-5.96, 1.85, 17.09], [-7.46, 0.2, 17.41], [1.24, 7.04, 17.59], [0.0, 5.62, 18.05], [0.98, 3.98, 18.37], [0.01, 2.32, 18.69], [-8.7, 0.9, 19.13], [-7.46, 7.74, 19.34], [-0.99, 6.12, 19.66], [-7.45, 4.49, 20.02], [-6.23, 2.58, 20.17], [-7.48, 1.16, 20.62], [0.96, 8.24, 20.92], [-0.05, 6.65, 21.29], [1.15, 5.12, 21.72], [-0.11, 3.25, 21.96], [-8.51, 1.62, 22.16], [-7.47, 8.62, 22.56], [-1.16, 6.88, 22.83], [-7.23, 5.22, 22.66], [-6.52, 3.8, 23.56], [-7.54, 2.13, 23.75], [-6.27, 0.85, 24.3], [-0.46, 6.95, 43.73], [-1.43, 5.67, 42.7], [-2.05, 7.43, 41.81], [-0.13, 5.23, 41.23], [1.24, 6.4, 40.32], [-2.82, 6.12, 39.39], [-0.13, 6.85, 38.9], [-1.45, 5.67, 37.96], [-1.93, 7.39, 37.0], [-0.07, 5.21, 36.55], [1.24, 6.39, 35.6], [-2.85, 6.12, 34.64], [-0.15, 6.85, 34.19], [-1.45, 5.67, 33.23], [-1.93, 7.39, 32.28], [-0.07, 5.21, 31.83], [1.24, 6.39, 30.87], [-2.82, 6.1, 29.97], [-0.13, 6.9, 29.46], [-1.45, 5.66, 28.62], [-2.11, 7.31, 27.71], [-0.13, 5.35, 27.13], [1.28, 6.48, 26.23], [-3.12, 5.88, 24.37], [-5.02, 8.41, 43.73], [-5.99, 7.12, 42.7], [-9.1, 0.17, 41.81], [-4.69, 6.68, 41.23], [-3.32, 7.85, 40.32], [-7.38, 7.58, 39.39], [-4.69, 8.3, 38.9], [-6.01, 7.12, 37.96], [-8.98, 0.13, 37.0], [-4.63, 6.67, 36.55], [-3.32, 7.85, 35.6], [-7.4, 7.57, 34.64], [-4.71, 8.3, 34.19], [-6.01, 7.12, 33.23], [-8.98, 0.13, 32.28], [-4.63, 6.67, 31.83], [-3.32, 7.85, 30.87], [-7.4, 7.58, 29.88], [-4.7, 8.23, 29.39], [-6.04, 7.13, 28.48], [-8.91, 0.17, 27.48], [-4.61, 6.59, 26.65], [-3.31, 7.94, 26.2], [-7.28, 7.49, 25.4], [-1.29, 4.05, 43.73], [-2.26, 2.76, 42.7], [-2.88, 4.53, 41.81], [-0.96, 2.32, 41.23], [0.41, 3.49, 40.32], [-3.65, 3.22, 39.39], [-0.96, 3.94, 38.9], [-2.28, 2.76, 37.96], [-2.76, 4.49, 37.0], [-0.89, 2.31, 36.55], [0.41, 3.49, 35.6], [-3.67, 3.21, 34.64], [-0.98, 3.94, 34.19], [-2.28, 2.76, 33.23], [-2.76, 4.49, 32.28], [-0.89, 2.31, 31.83], [0.41, 3.49, 30.87], [-3.68, 3.23, 29.87], [-0.94, 3.9, 29.4], [-2.27, 2.75, 28.5], [-2.72, 4.48, 27.48], [-0.82, 2.37, 26.91], [0.39, 3.67, 26.16], [-3.85, 3.25, 25.12], [-5.85, 5.5, 43.73], [-6.82, 4.21, 42.7], [-7.44, 5.98, 41.81], [-5.52, 3.78, 41.23], [-4.15, 4.94, 40.32], [-8.21, 4.67, 39.39], [-5.52, 5.39, 38.9], [-6.84, 4.22, 37.96], [-7.32, 5.94, 37.0], [-5.45, 3.76, 36.55], [-4.15, 4.94, 35.6], [-8.23, 4.67, 34.64], [-5.54, 5.39, 34.19], [-6.84, 4.22, 33.23], [-7.32, 5.94, 32.28], [-5.45, 3.76, 31.83], [-4.15, 4.94, 30.87], [-8.24, 4.67, 29.87], [-5.43, 5.4, 29.31], [-6.82, 4.18, 28.5], [-7.27, 5.9, 27.55], [-5.58, 3.64, 26.98], [-4.19, 4.77, 26.2], [1.17, 4.98, 25.02], [-2.12, 1.14, 43.73], [-0.6, 8.57, 42.7], [-3.71, 1.62, 41.81], [0.7, 8.13, 41.23], [-0.42, 0.59, 40.32], [-4.48, 0.31, 39.39], [-1.79, 1.04, 38.9], [-0.63, 8.57, 37.96], [-3.59, 1.58, 37.0], [0.76, 8.12, 36.55], [-0.42, 0.58, 35.6], [-4.5, 0.31, 34.64], [-1.81, 1.03, 34.19], [-0.63, 8.57, 33.23], [-3.59, 1.58, 32.28], [0.76, 8.12, 31.83], [-0.42, 0.58, 30.87], [-4.53, 0.33, 29.88], [-1.79, 1.03, 29.39], [-0.71, 8.58, 28.46], [-3.55, 1.64, 27.5], [0.76, 8.15, 27.13], [-0.35, 0.56, 26.12], [-1.61, 8.61, 25.62], [-6.68, 2.6, 43.73], [-7.65, 1.31, 42.7], [-8.27, 3.07, 41.81], [-6.35, 0.87, 41.23], [-4.98, 2.04, 40.32], [-9.04, 1.76, 39.39], [-6.35, 2.49, 38.9], [-7.67, 1.31, 37.96], [-8.15, 3.04, 37.0], [-6.28, 0.85, 36.55], [-4.98, 2.04, 35.6], [-9.06, 1.76, 34.64], [-6.37, 2.49, 34.19], [-7.67, 1.31, 33.23], [-8.15, 3.04, 32.28], [-6.28, 0.85, 31.83], [-4.98, 2.04, 30.87], [-9.07, 1.76, 29.87], [-6.4, 2.52, 29.5], [-7.65, 1.33, 28.54], [-8.18, 3.05, 27.47], [-6.18, 0.87, 27.28], [-4.87, 1.81, 25.95], [-8.56, 2.28, 24.75]], "relaxed_positions_A": [[-2.36, 3.63, 6.91], [-0.74, 2.29, 6.67], [-2.09, 0.68, 7.43], [-3.82, 7.35, 7.05], [-4.6, 6.16, 8.11], [-3.99, 4.41, 8.05], [-5.02, 2.71, 8.38], [-3.74, 1.28, 8.84], [-2.61, 8.1, 8.87], [-5.93, 6.52, 9.38], [-2.47, 4.86, 9.67], [-1.24, 2.97, 9.9], [-2.5, 1.55, 10.32], [-3.98, 8.63, 10.64], [-4.98, 7.0, 11.0], [-3.73, 5.57, 11.43], [-4.97, 3.69, 11.63], [-3.47, 2.05, 11.94], [-4.97, 0.4, 12.26], [-6.22, 7.25, 12.45], [-2.49, 5.82, 12.91], [-1.51, 4.18, 13.23], [-2.49, 2.53, 13.55], [-1.24, 1.11, 14.01], [-4.97, 7.95, 14.19], [-3.47, 6.31, 14.51], [-4.97, 4.66, 14.84], [-3.73, 2.79, 15.02], [-4.97, 1.37, 15.48], [-6.48, 8.43, 15.8], [-2.49, 6.79, 16.12], [-6.22, 5.37, 16.58], [-2.49, 3.49, 16.76], [-0.98, 1.85, 17.09], [-2.49, 0.2, 17.41], [-3.73, 7.04, 17.59], [-4.97, 5.62, 18.05], [-3.99, 3.98, 18.37], [-4.98, 2.33, 18.7], [-3.75, 0.89, 19.12], [-2.51, 7.75, 19.34], [-5.93, 6.11, 19.67], [-2.48, 4.45, 19.98], [-1.25, 2.57, 20.14], [-2.51, 1.14, 20.56], [-3.96, 8.24, 20.99], [-4.92, 6.6, 21.29], [-3.68, 5.16, 21.73], [-5.0, 3.34, 21.95], [-3.44, 1.72, 22.15], [-4.91, 0.01, 22.64], [-6.18, 6.72, 22.77], [-2.45, 5.47, 23.2], [-1.42, 3.8, 23.71], [-2.09, 2.13, 23.38], [-1.45, 0.66, 24.16], [-7.34, 3.63, 6.91], [-5.71, 2.29, 6.67], [-7.06, 0.68, 7.43], [1.15, 7.35, 7.05], [0.38, 6.16, 8.11], [0.99, 4.41, 8.05], [-0.04, 2.71, 8.38], [-8.72, 1.28, 8.84], [-7.58, 8.1, 8.87], [-0.96, 6.52, 9.38], [-7.45, 4.86, 9.67], [-6.21, 2.97, 9.9], [-7.48, 1.55, 10.32], [0.99, 8.63, 10.64], [-0.0, 7.0, 11.0], [1.25, 5.57, 11.43], [0.0, 3.69, 11.63], [-8.44, 2.05, 11.94], [0.0, 0.4, 12.26], [-1.24, 7.25, 12.45], [-7.46, 5.82, 12.91], [-6.48, 4.18, 13.23], [-7.46, 2.53, 13.55], [-6.22, 1.11, 14.01], [0.0, 7.95, 14.19], [1.51, 6.31, 14.51], [0.0, 4.66, 14.84], [-8.71, 2.79, 15.02], [0.0, 1.37, 15.48], [-1.51, 8.43, 15.8], [-7.46, 6.79, 16.12], [-1.24, 5.37, 16.58], [-7.46, 3.49, 16.76], [-5.96, 1.85, 17.09], [-7.46, 0.2, 17.41], [1.24, 7.04, 17.59], [0.0, 5.62, 18.05], [0.98, 3.98, 18.37], [0.01, 2.32, 18.69], [-8.7, 0.89, 19.14], [-7.45, 7.73, 19.34], [-1.0, 6.11, 19.66], [-7.47, 4.48, 20.01], [-6.23, 2.58, 20.19], [-7.48, 1.14, 20.63], [0.97, 8.22, 20.92], [-0.05, 6.63, 21.28], [1.16, 5.09, 21.71], [-0.12, 3.25, 21.97], [-8.52, 1.59, 22.18], [-7.46, 8.57, 22.56], [-1.15, 6.85, 22.85], [-7.23, 5.19, 22.66], [-6.51, 3.76, 23.58], [-7.54, 2.1, 23.77], [-6.25, 0.81, 24.3], [-0.49, 6.96, 43.68], [-1.46, 5.67, 42.65], [-2.08, 7.44, 41.76], [-0.16, 5.23, 41.18], [1.21, 6.4, 40.27], [-2.85, 6.13, 39.34], [-0.16, 6.85, 38.85], [-1.48, 5.67, 37.91], [-1.96, 7.4, 36.95], [-0.09, 5.22, 36.5], [1.21, 6.4, 35.55], [-2.87, 6.12, 34.59], [-0.18, 6.85, 34.14], [-1.48, 5.67, 33.18], [-1.96, 7.4, 32.22], [-0.09, 5.22, 31.78], [1.21, 6.4, 30.82], [-2.82, 6.09, 29.97], [-0.17, 6.9, 29.42], [-1.48, 5.67, 28.56], [-2.21, 7.31, 27.73], [-0.19, 5.34, 27.06], [1.26, 6.47, 26.2], [-3.13, 5.87, 24.39], [-5.05, 8.41, 43.68], [-6.02, 7.12, 42.65], [-9.12, 0.17, 41.76], [-4.72, 6.69, 41.18], [-3.35, 7.85, 40.27], [-7.41, 7.58, 39.34], [-4.72, 8.3, 38.85], [-6.04, 7.13, 37.91], [-9.01, 0.13, 36.95], [-4.65, 6.67, 36.5], [-3.35, 7.85, 35.55], [-7.43, 7.58, 34.59], [-4.74, 8.3, 34.14], [-6.04, 7.13, 33.18], [-9.01, 0.13, 32.22], [-4.65, 6.67, 31.78], [-3.35, 7.85, 30.82], [-7.41, 7.58, 29.86], [-4.74, 8.26, 29.38], [-6.05, 7.14, 28.42], [-8.95, 0.2, 27.5], [-4.65, 6.6, 26.67], [-3.37, 7.98, 26.14], [-7.24, 7.48, 25.47], [-1.32, 4.05, 43.68], [-2.29, 2.77, 42.65], [-2.91, 4.53, 41.76], [-0.99, 2.33, 41.18], [0.38, 3.5, 40.27], [-3.68, 3.22, 39.34], [-0.99, 3.95, 38.85], [-2.31, 2.77, 37.91], [-2.79, 4.49, 36.95], [-0.92, 2.31, 36.5], [0.38, 3.49, 35.55], [-3.7, 3.22, 34.59], [-1.01, 3.94, 34.14], [-2.31, 2.77, 33.18], [-2.79, 4.49, 32.22], [-0.92, 2.31, 31.78], [0.38, 3.49, 30.82], [-3.69, 3.22, 29.87], [-0.97, 3.92, 29.39], [-2.27, 2.75, 28.47], [-2.77, 4.49, 27.49], [-0.85, 2.38, 26.93], [0.32, 3.66, 26.05], [-3.82, 3.24, 25.14], [-5.88, 5.51, 43.68], [-6.85, 4.22, 42.65], [-7.47, 5.98, 41.76], [-5.55, 3.78, 41.18], [-4.18, 4.95, 40.27], [-8.24, 4.67, 39.34], [-5.55, 5.4, 38.85], [-6.87, 4.22, 37.91], [-7.35, 5.95, 36.95], [-5.48, 3.76, 36.5], [-4.18, 4.95, 35.55], [-8.26, 4.67, 34.59], [-5.57, 5.4, 34.14], [-6.87, 4.22, 33.18], [-7.35, 5.95, 32.22], [-5.48, 3.76, 31.78], [-4.18, 4.95, 30.82], [-8.25, 4.67, 29.87], [-5.46, 5.41, 29.29], [-6.86, 4.19, 28.45], [-7.34, 5.91, 27.59], [-5.61, 3.68, 26.96], [-4.21, 4.78, 26.17], [1.18, 4.99, 24.99], [-2.15, 1.15, 43.68], [-0.63, 8.58, 42.65], [-3.74, 1.63, 41.76], [0.67, 8.14, 41.18], [-0.45, 0.59, 40.27], [-4.51, 0.32, 39.34], [-1.82, 1.04, 38.85], [-0.65, 8.58, 37.91], [-3.62, 1.59, 36.95], [0.73, 8.12, 36.5], [-0.45, 0.59, 35.55], [-4.53, 0.31, 34.59], [-1.84, 1.04, 34.14], [-0.65, 8.58, 33.18], [-3.62, 1.59, 32.22], [0.73, 8.12, 31.78], [-0.45, 0.59, 30.82], [-4.54, 0.33, 29.87], [-1.82, 1.02, 29.37], [-0.77, 8.58, 28.37], [-3.6, 1.67, 27.52], [0.75, 8.13, 27.14], [-0.38, 0.56, 26.12], [-1.59, 8.6, 25.72], [-6.71, 2.6, 43.68], [-7.67, 1.31, 42.65], [-8.3, 3.08, 41.76], [-6.38, 0.87, 41.18], [-5.01, 2.04, 40.27], [-9.07, 1.77, 39.34], [-6.38, 2.49, 38.85], [-7.7, 1.31, 37.91], [-8.18, 3.04, 36.95], [-6.31, 0.86, 36.5], [-5.01, 2.04, 35.55], [-9.09, 1.77, 34.59], [-6.4, 2.49, 34.14], [-7.7, 1.31, 33.18], [-8.18, 3.04, 32.22], [-6.31, 0.86, 31.78], [-5.01, 2.04, 30.82], [-9.09, 1.77, 29.86], [-6.44, 2.55, 29.49], [-7.68, 1.37, 28.5], [-8.24, 3.08, 27.45], [-6.2, 0.89, 27.29], [-4.86, 1.8, 25.91], [-8.54, 2.24, 24.79]], "largest_force_eV_per_A": 0.064}, "notes_on_the_results": {"warnings": ["The crystals have begun to react or mix, and the values include that. These atoms have lost at least half of their shortest bonds to their own crystal, and are bonded to the other: 2 F of ZnF₂ (from Zn to B)."]}, "run_times": ["structure search with the learned potential PET-MAD and D3 (256 atoms): 1,067 s on 16 vCPUs (AMD EPYC).", "r²SCAN+rVV10 potentials and edges of a bulk crystal in our DFT code, 2 runs (6 to 8 atoms): 5 s each on 16 vCPUs (AMD EPYC).", "HSE06 band edges of a bulk crystal in our DFT code, 2 runs (6 to 8 atoms): 7 to 9 s each on 16 vCPUs (AMD EPYC).", "r²SCAN+rVV10 relaxation of a slab in our DFT code, 5 runs (112 to 256 atoms): 53 to 1,171 s each on 16 vCPUs (AMD EPYC).", "r²SCAN+rVV10 single point of a slab in our DFT code, 5 runs (112 to 256 atoms): 50 to 302 s each on 16 vCPUs (AMD EPYC, Intel Xeon)."]}